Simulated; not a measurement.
{"formula": "TiPdSb", "space_group": "P-62m", "property": "magnetic ground state among collinear orders", "method": {"name": "r²SCAN", "program": "dft", "known_error": "On metals with no moment on V to Ni or in an f shell in our tests, it told rightly whether a magnet has a net moment or is an antiferromagnet in 4 of 7, gave moments to 7 of 18 that have no magnetic order, and made weak magnets' moments several times too large. Its competing phases and elements may have used any of our builds. Put on one zero, their energies agreed within 0.13 meV per atom in nine of ten, but about one magnetic run in fifty ended in another state."}, "notes": ["The moments are spins alone, and a site's is that within a sphere whose radius is about 0.4 of its atom's shortest bond.", "The values with spin–orbit coupling rest on a further run, with no atom moved and the spins started along c. All the others leave it out.", "r²SCAN can give a metal moments that are too large, or that the real one lacks, and can choose the wrong order."], "caution": "Some of these results are doubtful; see the notes after them.", "structure": {"cell": {"a": 6.813, "c": 4.136}, "sites": [["Ti", "3f", 0.4217, 0, 0], ["Pd", "3g", 0.7485, 0, 0.5], ["Sb", "1a", 0, 0, 0], ["Sb", "2d", "1/3", "2/3", 0.5]], "relaxed_in": "r²SCAN", "starting_structure": "a guess, made by putting other elements into a known structure and scaling its cell"}, "values": {"magnetic_order": "antiferromagnetic", "kind_of_order_is_decided_in_this_method": true, "net_moment_μB_per_formula_unit": 0.0, "site_moments_μB": {"Ti": [1.01, -1.01]}, "with_spin_orbit": {"sizes_of_spin_moments_μB": {"Ti": 1.01}}, "without_it_on_the_same_k_points": {"sizes_of_spin_moments_μB": {"Ti": 1.01}}, "list_of_orders": [{"order": "the ground state's order (spins opposed in none of the Ti–Ti pairs at 3.54 Å, all at 4.14 Å and none at 4.96 Å)", "energy_meV_per_magnetic_atom": -65}, {"order": "spins opposed in 1/3 of the Ti–Ti pairs at 3.54 Å, all at 4.14 Å and 2/3 at 4.96 Å", "energy_meV_per_magnetic_atom": -18.9}, {"order": "spins opposed in 2/3 of the Ti–Ti pairs at 3.54 Å, all at 4.14 Å and 2/3 at 4.96 Å", "energy_meV_per_magnetic_atom": -18.4}, {"order": "spins opposed in 2/3 of the Ti–Ti pairs at 3.54 Å, all at 4.14 Å and none at 4.96 Å", "energy_meV_per_magnetic_atom": -12.6}, {"order": "parallel spins", "energy_meV_per_magnetic_atom": 0}]}, "ground_state": {"method": "r²SCAN", "program": "dft", "energy_above_hull_meV_per_atom": 65}, "notes_on_the_results": {"notes": ["By their coarse meshes of k-points, the list's energies can be several meV off.", "Spins are parallel out to 3.53 Å, and opposed in all of the Ti–Ti pairs at 4.14 Å and in none at 4.98 Å. The spins form alternating (001) layers, 4.1 Å apart.", "This is the lowest state found from ten collinear starts. The list's distances and energies, per Ti, are from rougher runs with fewer k-points, on the structure relaxed from parallel spins. With the two compared states relaxed and with the full k-points, this state lies 67 meV per Ti below parallel spins. The list leaves out further states, from −5.9 up.", "The ground state's bands, in r²SCAN, touch or overlap only slightly, and that functional can close a real gap."]}}